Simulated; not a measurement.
{"formula": "Sr(OH)I·4H2O", "space_group": "P-1", "property": "Bader charges", "method": {"name": "r²SCAN+rVV10, with Bader's analysis of the density", "program": "our DFT code", "known_error": "In our tests on over 100 crystals, our DFT code's and VASP's mean charges of an element differed by 0.01 e in the median, and by about 0.3 e at most, in perchlorates, where our DFT code's match a calculation with all the electrons."}, "notes": ["Sites are numbered by element in the order of the structure's list, and are given only where an element's atoms differ by 0.05 e or more.", "A Bader charge is not an oxidation state: in a salt it's usually smaller, and in an alloy it also counts how the atoms share the space.", "Our own script averages the atoms' charges, and gives any maximum of the density on a bond between two like atoms of a non-metal or metalloid to those atoms.", "The values leave out spin–orbit coupling.", "The remaining notes are on the crystal's structure and ground state.", "The gap in r²SCAN+rVV10 is typically 20 to 30% too narrow, by our tests.", "With spin–orbit coupling a gap in r²SCAN+rVV10 is usually too narrow, so it needn't be nearer the real one than the gap without."], "values": {"mean_charges_e": {"Sr": 1.69, "O": -1.28, "H": 0.61, "I": -0.72}, "charges_of_unlike_sites_e": {"H1": 0.59, "H2": 0.58, "H3": 0.59, "H4": 0.64, "H5": 0.64, "H6": 0.64, "H7": 0.64, "H8": 0.55, "H9": 0.59}, "mean_basin_volumes_Å3": {"Sr": 16.7, "O": 16.5, "H": 2.2, "I": 51.6}}, "structure": {"cell": {"a": 5.931, "b": 7.709, "c": 8.035, "alpha": 89.97, "beta": 91.91, "gamma": 107.52}, "sites": [["Sr", "2i", 0.1734, 0.2833, 0.0307], ["O", "2i", 0.1395, 0.5669, 0.851], ["O", "2i", 0.1733, 0.9937, 0.8505], ["O", "2i", 0.2018, 0.8207, 0.1743], ["O", "2i", 0.4528, 0.5909, 0.1555], ["O", "2i", 0.4804, 0.1527, 0.1702], ["H", "2i", 0.0981, 0.5363, 0.7343], ["H", "2i", 0.1429, 0.8073, 0.2873], ["H", "2i", 0.1383, 0.0169, 0.735], ["H", "2i", 0.2906, 0.6717, 0.8474], ["H", "2i", 0.3111, 0.9505, 0.1684], ["H", "2i", 0.3125, 0.9443, 0.8438], ["H", "2i", 0.3625, 0.6804, 0.1632], ["H", "2i", 0.4644, 0.1731, 0.2878], ["H", "2i", 0.4855, 0.4144, 0.7311], ["I", "2i", 0.1668, 0.2848, 0.4903]], "relaxed_in": "r²SCAN+rVV10", "starting_structure": "a guess, made by putting other elements into another crystal's structure, and relaxing or resizing it with learned potentials"}, "ground_state": {"method": "r²SCAN+rVV10", "program": "our DFT code", "energy_above_hull_meV_per_atom": 0, "magnetic_order": "none"}, "notes_on_the_results": {"notes": ["The basins leave out 3% of the cell, where the density is under 0.001 electrons per bohr³."]}, "run_times": {"this_property": ["Our DFT code, r²SCAN+rVV10 single point with Bader charges (32 atoms, 120 k-points): 26 s on 16 vCPUs (Intel Xeon)."]}}